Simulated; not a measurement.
{"material": "F-43m BeSe(110) on Cm InGa₃N₄(010) [wurtzite (11-20)]", "family": "junctions of semiconductors and insulators", "design": {"substrate": "InGa3N4", "film": "BeSe", "fit": 1}, "method": "One abrupt interface between two stoichiometric slabs in vacuum, at 0 K, with the film strained to the substrate. Indices are on the axes of each space group's standard setting. Each crystal was relaxed beforehand in r²SCAN+rVV10 in VASP. The learned potential PET-MAD ranked its faces and endings, and with D3 chose the arrangement, and but for magnetic metals and some other magnets set the film's thinning and inner displacements and each slab's far face, which DFT holds as they are. r²SCAN+rVV10 in our DFT code (PAW, 480 eV, dipole correction) relaxed up to 6 Å on each side of the interface, and the same atoms of each slab alone, for up to three pairs of endings. The values are those of the pair with the highest work of separation less the cost of its two cuts, which is the potential's less what the bare slabs gain in DFT. Band edges are those of the unstrained bulk crystals in HSE06, plus any spin–orbit shift from r²SCAN in VASP, lined up by the atoms' potentials in each slab's middle, and followed to the interface along any field there.", "check_against_measurements": {"summary": "The valence offsets were compared with published measurements on 103 pairs, whatever face was measured, and the conduction offsets on 40, many of them derived from measured gaps. They were 0.91 and 0.93 eV off (root mean square). Half of the valence offsets were within 0.38 eV, but 19 missed by over 1 eV, and the worst by 3.9 eV. Sorted afterwards, those with a face that is said to be made neutral by a partly filled plane, or with a warning of a field, did no better than predicting no change, and those with a gap of over 6 eV were about 1.2 eV off. The work and the dipole are unchecked. About a fifth of the library was added after this comparison: most of its magnets, ordered alloys and semimetals, every crystal of over 24 atoms, and those with Pr, Nd or a noble gas.", "properties": {"valence offset": {"bar": "missed, with a mean error in a change of 0.92 eV, against a bar of 0.35 and 1.76 for predicting no change", "least_change_taken_as_resolved": "0.95 eV"}, "conduction offset": {"bar": "missed, with a mean error in a change of 0.70 eV, against a bar of 0.35 and 1.42 for predicting no change", "least_change_taken_as_resolved": "0.95 eV"}}}, "known_limit": "Our DFT code often warns that a k-mesh, which is shifted off Γ, lacks the crystal's symmetry. For 107 bulk crystals with that warning, the HSE06 gaps were within 0.1 eV of VASP's. Its effect on the slabs is untested.", "warnings": ["InGa₃N₄ is a small ordered cell, which stands for a crystal whose mixed atoms are usually disordered. Its gap and band edges may differ from a random one's by a few tenths of an eV.", "Nothing tests how far the two crystals would react in time, or whether this interface could be grown. Other faces, endings or oxygen contents can give very different values."], "caution": "Some of these results are doubtful; see the notes after them.", "substrate": {"formula": "InGa3N4", "space_group": "Cm", "lattice_lengths_A": [12.058, 3.263, 5.677], "face": "(010)", "cells_in_the_ending": 1, "outer_planes_before_relaxing": "InGa₃N₄, InGa₃N₄ at 1.6 Å", "on_the_relaxed_bare_face": "each element's outermost atom lies at a depth of 0.0 Å for N, 0.1 Å for In and 0.4 Å for Ga", "hse06_gap_eV": 2.19, "r2scan_rvv10_gap_without_spin_orbit_coupling_eV": 1.36, "spin_orbit_coupling_included": true, "bare_ionisation_energy_eV": 6.17, "bare_electron_affinity_eV": 3.99}, "film": {"formula": "BeSe", "space_group": "F-43m", "lattice_lengths_A": [5.156, 5.156, 5.156], "face": "(110)", "cells_in_the_ending": 1, "outer_planes_before_relaxing": "BeSe, BeSe at 1.8 Å", "on_the_relaxed_bare_face": "each element's outermost atom lies at a depth of 0.0 Å for Se and 0.5 Å for Be", "note": "The lattice lengths are the unstrained crystal's, and the bare levels the strained film's.", "hse06_gap_eV": 3.34, "r2scan_rvv10_gap_without_spin_orbit_coupling_eV": 3.06, "spin_orbit_coupling_included": true, "bare_ionisation_energy_eV": 6.56, "bare_electron_affinity_eV": 3.22}, "fit": "6 cells of BeSe(110) on 2 of InGa₃N₄(010), with [001] along [101], in 121.1 Å² and 344 atoms; the film is strained by +3.9% and +3.3% in the plane and −1.3% along its normal", "values": {"valence_offset_eV": 0.09, "conduction_offset_eV": 1.24, "work_of_separation_J_per_m2": 0.97, "shortest_distance_across_A": 1.58, "interface_dipole_eV": 0.48, "alignment": "between types I and II, as the two valence edges are nearly level"}, "standard_errors": {}, "definitions": {"valence_offset_eV": "The film's valence edge less the substrate's.", "conduction_offset_eV": "The film's conduction edge less the substrate's.", "work_of_separation_J_per_m2": "The energy to part the interface into two relaxed slabs, with the film still strained.", "shortest_distance_across_A": "The shortest distance between an atom of the substrate and one of the film.", "interface_dipole_eV": "How far joining raises the film's levels against the substrate's, from where a common vacuum level puts them."}, "search": ["the learned potential PET-MAD, with D3's dispersion, relaxed 32 placings, and has a work of separation of 0.95 J/m² for this one", "InGa₃N₄ ends, before relaxing and in one cell of its face, in InGa₃N₄, InGa₃N₄ at 1.6 Å", "BeSe ends, before relaxing and in one cell of its face, in BeSe, BeSe at 1.8 Å", "InGa₃N₄'s indices are on its ordered cell's axes, and its (010) is the (11-20) face of its parent wurtzite"], "other_endings": [], "bonding": "shortest distance across 1.58 Å (Be–N, the film's atom first); contacts within 1.17 times their covalent radii and 0.7 Å of both atoms' shortest: Be–N 4.1 per nm² at 1.58–1.69 Å, Se–Ga 3.3 per nm² at 2.48–2.69 Å, Se–In 1.7 per nm² at 2.65–2.66 Å", "structure": {"cell_A": [[0.051, 10.665, 0.0], [-11.353, 0.0, 0.0], [0.0, 0.0, 53.76]], "symbols": "In Ga Ga Ga N N N N In Ga Ga Ga N N N N In Ga Ga Ga N N N N In Ga Ga Ga N N N N In Ga Ga Ga N N N N In Ga Ga Ga N N N N In Ga Ga Ga N N N N In Ga Ga Ga N N N N In Ga Ga Ga N N N N In Ga Ga Ga N N N N In Ga Ga Ga N N N N In Ga Ga Ga N N N N In Ga Ga Ga N N N N In Ga Ga Ga N N N N In Ga Ga Ga N N N N In Ga Ga Ga N N N N In Ga Ga Ga N N N N In Ga Ga Ga N N N N In Ga Ga Ga N N N N In Ga Ga Ga N N N N In Ga Ga Ga N N N N In Ga Ga Ga N N N N In Ga Ga Ga N N N N In Ga Ga Ga N N N N In Ga Ga Ga N N N N In Ga Ga Ga N N N N In Ga Ga Ga N N N N In Ga Ga Ga N N N N Be Se Be Se Be Se Be Se Be Se Be Se Be Se Be Se Be Se Be Se Be Se Be Se Be Se Be Se Be Se Be Se Be Se Be Se Be Se Be Se Be Se Be Se Be Se Be Se Be Se Be Se Be Se Be Se Be Se Be Se Be Se Be Se Be Se Be Se Be Se Be Se Be Se Be Se Be Se Be Se Be Se Be Se Be Se Be Se Be Se Be Se Be Se Be Se Be Se Be Se Be Se Be Se Be Se Be Se Be Se Be Se Be Se Be Se Be Se Be Se", "substrate_atoms": 224, "positions_from_the_learned_potential_A": [[-2.91, 5.26, 7.28], [-4.49, 2.55, 7.58], [-3.04, 10.59, 7.55], [-4.52, 7.87, 7.64], [-2.78, 3.23, 7.34], [-4.68, 0.77, 7.13], [-2.88, 8.75, 7.47], [-4.81, 6.09, 7.29], [-5.72, 0.02, 8.8], [-1.85, 8.04, 8.94], [0.02, 5.36, 8.87], [-1.86, 2.66, 8.92], [-5.66, 8.57, 9.0], [-1.75, 6.1, 8.83], [-11.34, 3.35, 8.93], [-2.03, 0.7, 8.95], [-2.79, 5.35, 10.53], [-4.71, 2.7, 10.6], [-2.88, 0.01, 10.59], [-4.7, 7.96, 10.61], [-2.81, 3.22, 10.58], [-4.66, 0.77, 10.51], [-2.83, 8.67, 10.59], [-4.82, 6.0, 10.55], [-5.67, 0.0, 12.19], [-1.86, 8.04, 12.19], [-0.0, 5.35, 12.19], [-1.9, 2.62, 12.19], [-5.63, 8.54, 12.19], [-1.76, 6.12, 12.19], [-0.01, 3.35, 12.19], [-2.0, 0.67, 12.19], [-2.81, 5.33, 13.82], [-4.73, 2.71, 13.82], [-2.87, 0.02, 13.82], [-4.71, 7.96, 13.82], [-2.82, 3.21, 13.82], [-4.63, 0.78, 13.82], [-2.83, 8.68, 13.82], [-4.82, 6.0, 13.82], [-5.67, 0.0, 15.46], [-1.86, 8.04, 15.46], [-0.0, 5.35, 15.46], [-1.9, 2.62, 15.46], [-5.63, 8.54, 15.46], [-1.76, 6.12, 15.46], [-0.01, 3.35, 15.46], [-2.0, 0.67, 15.46], [-2.81, 5.33, 17.09], [-4.73, 2.71, 17.09], [-2.87, 0.02, 17.09], [-4.71, 7.96, 17.09], [-2.82, 3.21, 17.09], [-4.63, 0.78, 17.09], [-2.83, 8.68, 17.09], [-4.82, 6.0, 17.09], [-5.67, 0.0, 18.72], [-1.86, 8.04, 18.72], [-0.0, 5.35, 18.72], [-1.9, 2.62, 18.72], [-5.63, 8.54, 18.72], [-1.76, 6.12, 18.72], [-0.01, 3.35, 18.72], [-2.0, 0.67, 18.72], [-2.81, 5.33, 20.35], [-4.73, 2.71, 20.35], [-2.87, 0.02, 20.35], [-4.71, 7.96, 20.35], [-2.82, 3.21, 20.35], [-4.63, 0.78, 20.35], [-2.83, 8.68, 20.35], [-4.82, 6.0, 20.35], [-5.67, 0.0, 21.98], [-1.86, 8.04, 21.98], [-0.0, 5.35, 21.98], [-1.9, 2.62, 21.98], [-5.63, 8.54, 21.98], [-1.76, 6.12, 21.98], [-0.01, 3.35, 21.98], [-2.0, 0.67, 21.98], [-2.81, 5.33, 23.62], [-4.73, 2.71, 23.62], [-2.87, 0.02, 23.62], [-4.71, 7.96, 23.62], [-2.82, 3.21, 23.62], [-4.63, 0.78, 23.62], [-2.83, 8.68, 23.62], [-4.82, 6.0, 23.62], [-5.65, 0.03, 25.29], [-1.87, 8.05, 25.22], [-0.03, 5.35, 25.24], [-1.87, 2.64, 25.21], [-5.68, 8.58, 25.14], [-1.81, 6.11, 25.33], [0.0, 3.35, 25.17], [-2.01, 0.67, 25.3], [-2.81, 5.34, 27.03], [-4.71, 2.72, 26.74], [-2.83, 0.03, 26.97], [-4.78, 8.0, 26.75], [-2.89, 3.23, 26.78], [-4.62, 0.8, 27.04], [-2.94, 8.7, 26.82], [-4.8, 6.05, 26.8], [-5.68, 10.5, 28.56], [-1.87, 8.03, 28.29], [-0.08, 5.28, 28.43], [-1.86, 2.66, 28.31], [-5.83, 8.49, 28.2], [-1.82, 6.18, 28.77], [-0.27, 3.47, 28.06], [-1.92, 0.8, 28.64], [-8.59, 5.26, 7.28], [-10.17, 2.55, 7.58], [-8.72, 10.59, 7.55], [-10.2, 7.87, 7.64], [-8.46, 3.23, 7.34], [-10.36, 0.77, 7.13], [-8.56, 8.75, 7.47], [-10.48, 6.09, 7.29], [-0.05, 0.02, 8.8], [-7.53, 8.04, 8.94], [-5.65, 5.36, 8.87], [-7.54, 2.66, 8.92], [0.01, 8.57, 9.0], [-7.43, 6.1, 8.83], [-5.66, 3.35, 8.93], [-7.7, 0.7, 8.95], [-8.47, 5.35, 10.53], [-10.38, 2.7, 10.6], [-8.56, 0.01, 10.59], [-10.38, 7.96, 10.61], [-8.48, 3.22, 10.58], [-10.34, 0.77, 10.51], [-8.5, 8.67, 10.59], [-10.5, 6.0, 10.55], [-11.35, 0.0, 12.19], [-7.54, 8.04, 12.19], [-5.68, 5.35, 12.19], [-7.57, 2.62, 12.19], [-11.31, 8.54, 12.19], [-7.44, 6.12, 12.19], [-5.69, 3.35, 12.19], [-7.68, 0.67, 12.19], [-8.49, 5.33, 13.82], [-10.4, 2.71, 13.82], [-8.54, 0.02, 13.82], [-10.39, 7.96, 13.82], [-8.5, 3.21, 13.82], [-10.3, 0.78, 13.82], [-8.5, 8.68, 13.82], [-10.49, 6.0, 13.82], [-11.35, 0.0, 15.46], [-7.54, 8.04, 15.46], [-5.68, 5.35, 15.46], [-7.57, 2.62, 15.46], [-11.31, 8.54, 15.46], [-7.44, 6.12, 15.46], [-5.69, 3.35, 15.46], [-7.68, 0.67, 15.46], [-8.49, 5.33, 17.09], [-10.4, 2.71, 17.09], [-8.54, 0.02, 17.09], [-10.39, 7.96, 17.09], [-8.5, 3.21, 17.09], [-10.3, 0.78, 17.09], [-8.5, 8.68, 17.09], [-10.49, 6.0, 17.09], [-11.35, 0.0, 18.72], [-7.54, 8.04, 18.72], [-5.68, 5.35, 18.72], [-7.57, 2.62, 18.72], [-11.31, 8.54, 18.72], [-7.44, 6.12, 18.72], [-5.69, 3.35, 18.72], [-7.68, 0.67, 18.72], [-8.49, 5.33, 20.35], [-10.4, 2.71, 20.35], [-8.54, 0.02, 20.35], [-10.39, 7.96, 20.35], [-8.5, 3.21, 20.35], [-10.3, 0.78, 20.35], [-8.5, 8.68, 20.35], [-10.49, 6.0, 20.35], [-11.35, 0.0, 21.98], [-7.54, 8.04, 21.98], [-5.68, 5.35, 21.98], [-7.57, 2.62, 21.98], [-11.31, 8.54, 21.98], [-7.44, 6.12, 21.98], [-5.69, 3.35, 21.98], [-7.68, 0.67, 21.98], [-8.49, 5.33, 23.62], [-10.4, 2.71, 23.62], [-8.54, 0.02, 23.62], [-10.39, 7.96, 23.62], [-8.5, 3.21, 23.62], [-10.3, 0.78, 23.62], [-8.5, 8.68, 23.62], [-10.49, 6.0, 23.62], [-11.33, 0.01, 25.3], [-7.56, 8.06, 25.23], [-5.71, 5.34, 25.19], [-7.59, 2.64, 25.24], [0.01, 8.56, 25.15], [-7.48, 6.11, 25.34], [-5.72, 3.34, 25.18], [-7.68, 0.69, 25.3], [-8.6, 5.36, 27.0], [-10.42, 2.73, 26.85], [-8.53, 0.08, 26.95], [-10.47, 8.01, 26.8], [-8.5, 3.24, 26.91], [-10.29, 0.82, 26.97], [-8.6, 8.72, 26.83], [-10.56, 6.06, 26.89], [-11.17, 10.62, 28.65], [-7.61, 8.04, 28.35], [-5.95, 5.48, 28.15], [-7.45, 2.69, 28.46], [-0.23, 8.7, 28.09], [-7.59, 6.15, 28.78], [-5.65, 3.55, 28.19], [-7.69, 0.81, 28.67], [-6.57, 2.39, 46.11], [-4.68, 1.4, 46.63], [-4.68, 0.11, 44.82], [-6.56, 4.13, 44.78], [-6.57, 2.77, 42.97], [-4.68, 1.44, 42.98], [-4.69, 0.1, 41.19], [-6.56, 4.12, 41.19], [-6.57, 2.77, 39.39], [-4.68, 1.45, 39.39], [-4.69, 0.1, 37.59], [-6.56, 4.12, 37.59], [-6.57, 2.77, 35.79], [-4.68, 1.45, 35.79], [-4.69, 0.05, 34.11], [-6.55, 4.14, 34.08], [-6.73, 2.63, 32.49], [-4.62, 1.53, 32.4], [-4.45, 10.42, 31.26], [-6.83, 3.82, 30.73], [-6.54, 7.73, 46.11], [-4.65, 6.74, 46.63], [-4.66, 5.44, 44.82], [-6.53, 9.46, 44.78], [-6.54, 8.1, 42.97], [-4.66, 6.78, 42.98], [-4.66, 5.43, 41.19], [-6.54, 9.45, 41.19], [-6.54, 8.1, 39.39], [-4.66, 6.79, 39.39], [-4.66, 5.43, 37.59], [-6.54, 9.45, 37.59], [-6.54, 8.1, 35.79], [-4.66, 6.79, 35.79], [-4.63, 5.47, 33.96], [-6.54, 9.47, 34.11], [-6.38, 8.0, 32.42], [-4.61, 6.71, 32.15], [-5.03, 3.58, 29.65], [-6.36, 9.72, 31.0], [-10.35, 2.39, 46.11], [-8.46, 1.4, 46.63], [-8.47, 0.11, 44.82], [-10.34, 4.13, 44.78], [-10.35, 2.77, 42.97], [-8.47, 1.44, 42.98], [-8.47, 0.1, 41.19], [-10.35, 4.12, 41.19], [-10.35, 2.77, 39.39], [-8.47, 1.45, 39.39], [-8.47, 0.1, 37.59], [-10.35, 4.12, 37.59], [-10.35, 2.77, 35.79], [-8.47, 1.45, 35.79], [-8.54, 0.1, 33.98], [-10.36, 4.14, 33.95], [-10.32, 2.99, 32.01], [-8.59, 1.47, 32.18], [-8.11, 0.29, 30.22], [-10.03, 4.49, 30.33], [-10.33, 7.73, 46.11], [-8.44, 6.74, 46.63], [-8.44, 5.44, 44.82], [-10.32, 9.46, 44.78], [-10.33, 8.1, 42.97], [-8.44, 6.78, 42.98], [-8.45, 5.43, 41.19], [-10.32, 9.45, 41.19], [-10.33, 8.1, 39.39], [-8.44, 6.79, 39.39], [-8.45, 5.43, 37.59], [-10.32, 9.45, 37.59], [-10.33, 8.1, 35.79], [-8.44, 6.79, 35.79], [-8.44, 5.44, 33.98], [-10.35, 9.42, 33.91], [-10.09, 8.14, 32.06], [-8.27, 6.82, 32.2], [-8.14, 5.59, 30.25], [-9.48, 9.28, 30.21], [-2.78, 2.39, 46.11], [-0.89, 1.4, 46.63], [-0.9, 0.11, 44.82], [-2.77, 4.13, 44.78], [-2.78, 2.77, 42.97], [-0.9, 1.44, 42.98], [-0.91, 0.1, 41.19], [-2.78, 4.12, 41.19], [-2.79, 2.77, 39.39], [-0.9, 1.45, 39.39], [-0.91, 0.1, 37.59], [-2.78, 4.12, 37.59], [-2.79, 2.77, 35.79], [-0.9, 1.45, 35.79], [-0.9, 0.12, 33.92], [-2.74, 4.15, 34.01], [-2.75, 2.75, 32.31], [-0.92, 1.47, 32.0], [-1.96, 0.49, 30.19], [-2.99, 3.78, 30.35], [-2.76, 7.73, 46.11], [-0.87, 6.74, 46.63], [-0.87, 5.44, 44.82], [-2.75, 9.46, 44.78], [-2.76, 8.1, 42.97], [-0.87, 6.78, 42.98], [-0.88, 5.43, 41.19], [-2.75, 9.45, 41.19], [-2.76, 8.1, 39.39], [-0.87, 6.79, 39.39], [-0.88, 5.43, 37.59], [-2.75, 9.45, 37.59], [-2.76, 8.1, 35.79], [-0.87, 6.79, 35.79], [-0.87, 5.47, 33.94], [-2.74, 9.47, 34.03], [-2.79, 7.98, 32.36], [-0.93, 6.76, 32.06], [-2.0, 5.78, 30.29], [-2.82, 9.25, 30.51]], "relaxed_positions_A": [[-2.91, 5.26, 7.28], [-4.49, 2.55, 7.58], [-3.04, 10.59, 7.55], [-4.52, 7.87, 7.64], [-2.78, 3.23, 7.34], [-4.68, 0.77, 7.13], [-2.88, 8.75, 7.47], [-4.81, 6.09, 7.29], [-5.72, 0.02, 8.8], [-1.85, 8.04, 8.94], [0.02, 5.36, 8.87], [-1.86, 2.66, 8.92], [-5.66, 8.57, 9.0], [-1.75, 6.1, 8.83], [-11.34, 3.35, 8.93], [-2.03, 0.7, 8.95], [-2.79, 5.35, 10.53], [-4.71, 2.7, 10.6], [-2.88, 0.01, 10.59], [-4.7, 7.96, 10.61], [-2.81, 3.22, 10.58], [-4.66, 0.77, 10.51], [-2.83, 8.67, 10.59], [-4.82, 6.0, 10.55], [-5.67, 0.0, 12.19], [-1.86, 8.04, 12.19], [-0.0, 5.35, 12.19], [-1.9, 2.62, 12.19], [-5.63, 8.54, 12.19], [-1.76, 6.12, 12.19], [-0.01, 3.35, 12.19], [-2.0, 0.67, 12.19], [-2.81, 5.33, 13.82], [-4.73, 2.71, 13.82], [-2.87, 0.02, 13.82], [-4.71, 7.96, 13.82], [-2.82, 3.21, 13.82], [-4.63, 0.78, 13.82], [-2.83, 8.68, 13.82], [-4.82, 6.0, 13.82], [-5.67, 0.0, 15.46], [-1.86, 8.04, 15.46], [-0.0, 5.35, 15.46], [-1.9, 2.62, 15.46], [-5.63, 8.54, 15.46], [-1.76, 6.12, 15.46], [-0.01, 3.35, 15.46], [-2.0, 0.67, 15.46], [-2.81, 5.33, 17.09], [-4.73, 2.71, 17.09], [-2.87, 0.02, 17.09], [-4.71, 7.96, 17.09], [-2.82, 3.21, 17.09], [-4.63, 0.78, 17.09], [-2.83, 8.68, 17.09], [-4.82, 6.0, 17.09], [-5.67, 0.0, 18.72], [-1.86, 8.04, 18.72], [-0.0, 5.35, 18.72], [-1.9, 2.62, 18.72], [-5.63, 8.54, 18.72], [-1.76, 6.12, 18.72], [-0.01, 3.35, 18.72], [-2.0, 0.67, 18.72], [-2.81, 5.33, 20.35], [-4.73, 2.71, 20.35], [-2.87, 0.02, 20.35], [-4.71, 7.96, 20.35], [-2.82, 3.21, 20.35], [-4.63, 0.78, 20.35], [-2.83, 8.68, 20.35], [-4.82, 6.0, 20.35], [-5.67, 0.0, 21.98], [-1.86, 8.04, 21.98], [-0.0, 5.35, 21.98], [-1.9, 2.62, 21.98], [-5.63, 8.54, 21.98], [-1.76, 6.12, 21.98], [-0.01, 3.35, 21.98], [-2.0, 0.67, 21.98], [-2.81, 5.33, 23.62], [-4.73, 2.71, 23.62], [-2.87, 0.02, 23.62], [-4.71, 7.96, 23.62], [-2.82, 3.21, 23.62], [-4.63, 0.78, 23.62], [-2.83, 8.68, 23.62], [-4.82, 6.0, 23.62], [-5.65, 0.02, 25.3], [-1.87, 8.05, 25.23], [-0.03, 5.34, 25.24], [-1.86, 2.64, 25.22], [-5.68, 8.58, 25.13], [-1.81, 6.11, 25.33], [0.0, 3.35, 25.16], [-2.01, 0.67, 25.3], [-2.8, 5.34, 27.04], [-4.71, 2.72, 26.75], [-2.82, 0.02, 26.97], [-4.78, 8.0, 26.75], [-2.88, 3.24, 26.77], [-4.61, 0.79, 27.04], [-2.94, 8.7, 26.81], [-4.8, 6.05, 26.8], [-5.68, 10.52, 28.57], [-1.87, 8.03, 28.29], [-0.06, 5.26, 28.43], [-1.86, 2.65, 28.3], [-5.83, 8.51, 28.19], [-1.8, 6.18, 28.77], [-0.25, 3.45, 28.06], [-1.91, 0.79, 28.63], [-8.59, 5.26, 7.28], [-10.17, 2.55, 7.58], [-8.72, 10.59, 7.55], [-10.2, 7.87, 7.64], [-8.46, 3.23, 7.34], [-10.36, 0.77, 7.13], [-8.56, 8.75, 7.47], [-10.48, 6.09, 7.29], [-0.05, 0.02, 8.8], [-7.53, 8.04, 8.94], [-5.65, 5.36, 8.87], [-7.54, 2.66, 8.92], [0.01, 8.57, 9.0], [-7.43, 6.1, 8.83], [-5.66, 3.35, 8.93], [-7.7, 0.7, 8.95], [-8.47, 5.35, 10.53], [-10.38, 2.7, 10.6], [-8.56, 0.01, 10.59], [-10.38, 7.96, 10.61], [-8.48, 3.22, 10.58], [-10.34, 0.77, 10.51], [-8.5, 8.67, 10.59], [-10.5, 6.0, 10.55], [-11.35, 0.0, 12.19], [-7.54, 8.04, 12.19], [-5.68, 5.35, 12.19], [-7.57, 2.62, 12.19], [-11.31, 8.54, 12.19], [-7.44, 6.12, 12.19], [-5.69, 3.35, 12.19], [-7.68, 0.67, 12.19], [-8.49, 5.33, 13.82], [-10.4, 2.71, 13.82], [-8.54, 0.02, 13.82], [-10.39, 7.96, 13.82], [-8.5, 3.21, 13.82], [-10.3, 0.78, 13.82], [-8.5, 8.68, 13.82], [-10.49, 6.0, 13.82], [-11.35, 0.0, 15.46], [-7.54, 8.04, 15.46], [-5.68, 5.35, 15.46], [-7.57, 2.62, 15.46], [-11.31, 8.54, 15.46], [-7.44, 6.12, 15.46], [-5.69, 3.35, 15.46], [-7.68, 0.67, 15.46], [-8.49, 5.33, 17.09], [-10.4, 2.71, 17.09], [-8.54, 0.02, 17.09], [-10.39, 7.96, 17.09], [-8.5, 3.21, 17.09], [-10.3, 0.78, 17.09], [-8.5, 8.68, 17.09], [-10.49, 6.0, 17.09], [-11.35, 0.0, 18.72], [-7.54, 8.04, 18.72], [-5.68, 5.35, 18.72], [-7.57, 2.62, 18.72], [-11.31, 8.54, 18.72], [-7.44, 6.12, 18.72], [-5.69, 3.35, 18.72], [-7.68, 0.67, 18.72], [-8.49, 5.33, 20.35], [-10.4, 2.71, 20.35], [-8.54, 0.02, 20.35], [-10.39, 7.96, 20.35], [-8.5, 3.21, 20.35], [-10.3, 0.78, 20.35], [-8.5, 8.68, 20.35], [-10.49, 6.0, 20.35], [-11.35, 0.0, 21.98], [-7.54, 8.04, 21.98], [-5.68, 5.35, 21.98], [-7.57, 2.62, 21.98], [-11.31, 8.54, 21.98], [-7.44, 6.12, 21.98], [-5.69, 3.35, 21.98], [-7.68, 0.67, 21.98], [-8.49, 5.33, 23.62], [-10.4, 2.71, 23.62], [-8.54, 0.02, 23.62], [-10.39, 7.96, 23.62], [-8.5, 3.21, 23.62], [-10.3, 0.78, 23.62], [-8.5, 8.68, 23.62], [-10.49, 6.0, 23.62], [-11.34, 0.01, 25.31], [-7.56, 8.06, 25.23], [-5.7, 5.34, 25.19], [-7.59, 2.64, 25.24], [0.01, 8.56, 25.13], [-7.47, 6.11, 25.34], [-5.72, 3.34, 25.18], [-7.67, 0.69, 25.29], [-8.6, 5.36, 26.99], [-10.41, 2.72, 26.85], [-8.53, 0.08, 26.95], [-10.47, 8.01, 26.79], [-8.5, 3.25, 26.9], [-10.29, 0.81, 26.97], [-8.6, 8.72, 26.82], [-10.55, 6.06, 26.88], [-11.16, 10.62, 28.66], [-7.62, 8.04, 28.35], [-5.93, 5.48, 28.17], [-7.46, 2.69, 28.45], [-0.23, 8.72, 28.06], [-7.59, 6.15, 28.78], [-5.65, 3.53, 28.19], [-7.69, 0.81, 28.67], [-6.57, 2.39, 46.13], [-4.68, 1.41, 46.65], [-4.68, 0.11, 44.84], [-6.56, 4.13, 44.81], [-6.57, 2.77, 42.99], [-4.68, 1.45, 43.0], [-4.69, 0.1, 41.21], [-6.56, 4.12, 41.21], [-6.57, 2.77, 39.41], [-4.68, 1.46, 39.41], [-4.69, 0.1, 37.61], [-6.56, 4.12, 37.61], [-6.57, 2.77, 35.81], [-4.68, 1.46, 35.81], [-4.69, 0.05, 34.13], [-6.56, 4.14, 34.1], [-6.73, 2.65, 32.49], [-4.63, 1.53, 32.4], [-4.45, 10.42, 31.26], [-6.84, 3.83, 30.73], [-6.54, 7.73, 46.13], [-4.65, 6.74, 46.65], [-4.66, 5.44, 44.84], [-6.53, 9.46, 44.81], [-6.54, 8.1, 42.99], [-4.66, 6.78, 43.0], [-4.66, 5.44, 41.21], [-6.54, 9.45, 41.21], [-6.54, 8.1, 39.41], [-4.66, 6.79, 39.41], [-4.66, 5.44, 37.61], [-6.54, 9.45, 37.61], [-6.54, 8.1, 35.81], [-4.66, 6.79, 35.81], [-4.63, 5.46, 33.98], [-6.55, 9.48, 34.13], [-6.38, 7.99, 32.44], [-4.61, 6.72, 32.19], [-5.04, 3.59, 29.66], [-6.35, 9.71, 31.01], [-10.35, 2.39, 46.13], [-8.46, 1.41, 46.65], [-8.47, 0.11, 44.84], [-10.34, 4.13, 44.81], [-10.35, 2.77, 42.99], [-8.47, 1.45, 43.0], [-8.47, 0.1, 41.21], [-10.35, 4.12, 41.21], [-10.35, 2.77, 39.41], [-8.47, 1.46, 39.41], [-8.47, 0.1, 37.61], [-10.35, 4.12, 37.61], [-10.35, 2.77, 35.81], [-8.47, 1.46, 35.81], [-8.55, 0.1, 34.0], [-10.36, 4.14, 33.97], [-10.32, 2.99, 32.02], [-8.59, 1.48, 32.2], [-8.11, 0.31, 30.23], [-10.07, 4.55, 30.39], [-10.33, 7.73, 46.13], [-8.44, 6.74, 46.65], [-8.44, 5.44, 44.84], [-10.32, 9.46, 44.81], [-10.33, 8.1, 42.99], [-8.44, 6.78, 43.0], [-8.45, 5.44, 41.21], [-10.32, 9.45, 41.21], [-10.33, 8.1, 39.41], [-8.44, 6.79, 39.41], [-8.45, 5.44, 37.61], [-10.32, 9.45, 37.61], [-10.33, 8.1, 35.81], [-8.44, 6.79, 35.81], [-8.44, 5.44, 34.0], [-10.34, 9.43, 33.94], [-10.09, 8.14, 32.08], [-8.27, 6.82, 32.22], [-8.15, 5.61, 30.26], [-9.48, 9.29, 30.23], [-2.78, 2.39, 46.13], [-0.89, 1.41, 46.65], [-0.9, 0.11, 44.84], [-2.77, 4.13, 44.81], [-2.78, 2.77, 42.99], [-0.9, 1.45, 43.0], [-0.91, 0.1, 41.21], [-2.78, 4.12, 41.21], [-2.79, 2.77, 39.41], [-0.9, 1.46, 39.41], [-0.91, 0.1, 37.61], [-2.78, 4.12, 37.61], [-2.79, 2.77, 35.81], [-0.9, 1.46, 35.81], [-0.9, 0.12, 33.93], [-2.74, 4.15, 34.02], [-2.76, 2.75, 32.31], [-0.93, 1.47, 32.02], [-1.96, 0.48, 30.19], [-2.99, 3.78, 30.34], [-2.76, 7.73, 46.13], [-0.87, 6.74, 46.65], [-0.87, 5.44, 44.84], [-2.75, 9.46, 44.81], [-2.76, 8.1, 42.99], [-0.87, 6.78, 43.0], [-0.88, 5.44, 41.21], [-2.75, 9.45, 41.21], [-2.76, 8.1, 39.41], [-0.87, 6.79, 39.41], [-0.88, 5.44, 37.61], [-2.75, 9.45, 37.61], [-2.76, 8.1, 35.81], [-0.87, 6.79, 35.81], [-0.87, 5.47, 33.95], [-2.74, 9.47, 34.05], [-2.79, 8.0, 32.37], [-0.94, 6.78, 32.08], [-1.97, 5.78, 30.3], [-2.82, 9.24, 30.5]], "largest_force_eV_per_A": 0.044}, "notes_on_the_results": {"warnings": ["In the slab of BeSe, the elements' potentials have shifted from the bulk's by amounts that differ by 0.26 eV, and their mean places its edges.", "The joined cell has rearranged, moving an atom of Be in BeSe by 2.0 Å, and another search could end elsewhere."]}, "run_times": ["structure search with the learned potential PET-MAD and D3 (344 atoms): 918 s on 16 vCPUs (AMD EPYC).", "r²SCAN+rVV10 potentials and edges of a bulk crystal in our DFT code, 2 runs (2 to 8 atoms): 5 to 13 s each on 16 vCPUs (AMD EPYC, Intel Xeon).", "HSE06 band edges of a bulk crystal in our DFT code, 2 runs (2 to 8 atoms): 9 s each on 16 vCPUs (AMD EPYC, Intel Xeon).", "r²SCAN+rVV10 relaxation of a slab in our DFT code, 3 runs (120 to 344 atoms): 53 to 781 s each on 16 vCPUs (AMD EPYC).", "r²SCAN+rVV10 single point of a slab in our DFT code, 3 runs (120 to 344 atoms): 65 to 525 s each on 16 vCPUs (AMD EPYC, Intel Xeon)."]}